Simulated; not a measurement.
{"material": "Pm-3m Ni₃Si(100) on P4/nmm Bi₂OS₂(001)", "family": "metals on semiconductors and insulators", "design": {"substrate": "Bi2OS2", "film": "Ni3Si", "fit": 1}, "method": "One abrupt interface between two stoichiometric slabs in vacuum, at 0 K, with the film strained to the substrate. Indices are on the axes of each space group's standard setting. Each crystal was relaxed beforehand in r²SCAN+rVV10 in VASP. The learned potential PET-MAD ranked its faces and endings, and with D3 chose the arrangement, and but for magnetic metals and some other magnets set the film's thinning and inner displacements and each slab's far face, which DFT holds as they are. r²SCAN+rVV10 in our DFT code (PAW, 480 eV, dipole correction) relaxed up to 6 Å on each side of the interface, and the same atoms of each slab alone, for up to three pairs of endings. The values are those of the pair with the highest work of separation less the cost of its two cuts, which is the potential's less what the bare slabs gain in DFT. Band edges are those of the unstrained bulk crystals in HSE06, plus any spin–orbit shift, lined up by the atoms' potentials in each slab's middle, and followed to the interface along any field there. The spin–orbit shifts of Bi₂OS₂ are HSE06's own, on that build. They're how far the whole zone's edges move, against the mean potential, when the coupling is turned on.", "check_against_measurements": {"summary": "The barriers were compared with published measurements on 249 pairs, whatever face was measured and with a pair's two barriers related by its measured gap, and were 0.45 eV off for electrons and 0.53 for holes (root mean square), with the largest misses on wide gaps. Their differences between two substrates under one metal beat predicting none, though for electrons only narrowly without the gaps of over 5 eV, but those between two metals on one substrate didn't: they were 0.44 eV off against 0.38, though 70% of those measured at 0.2 eV or more had the right sign. The works were compared with those of 62 pairs, mostly from liquid drops on ceramics or glass and then raised by 28% (the median by which the solid metals' calculated surface energies exceed their liquids' measured surface tensions), and were 0.76 J/m² too high on average, most of all on nitrides, SiC and diamond, and their differences were worse than predicting none (1.04 against 0.54 J/m²). The dipole is unchecked. Where two metals' barriers were calculated to differ by 0.65 eV or more, the measured difference was typically a third of that, so a ranking of metals is the calculation's, and may not hold in real contacts. The 25 electron barriers that were calculated at 0.6 eV or less, with 1.5 eV or more for holes, were 0.5 eV too low on average. About a fifth of the library was added after this comparison: most of its magnets, ordered alloys and semimetals, every crystal of over 24 atoms, and those with Pr, Nd or a noble gas. Eleven electron barriers with those metals, seven of them Cr's, were then 0.77 eV off, or 0.43 without Cr on BN, which was 2.2 eV too low. Three more were stopped unfinished.", "properties": {"electron barrier": {"bar": "missed, with an error in a change of substrate of 0.63 eV, against a bar of 0.40 and 1.31 for predicting no change", "least_change_taken_as_resolved": "0.65 eV"}, "hole barrier": {"bar": "missed, with an error in a change of substrate of 0.80 eV, against a bar of 0.40 and 1.71 for predicting no change", "least_change_taken_as_resolved": "0.8 eV"}}, "failed": {"a barrier's change between two metals on one substrate": "an error of 0.44 eV, against a bar of 0.40 and 0.38 for predicting no change", "work of separation": "an error in a change of 1.04 J/m², against a bar of 0.45 and 0.54 for predicting no change"}}, "known_limit": "Against measurements of liquid metals on crystals with a gap, this method's works of separation did worse than predicting no change. They are those of ideal, clean faces, and can be many times the measured ones, above all on diamond, SiC and nitrides.", "warnings": ["Nothing tests how far the two crystals would react in time, or whether this interface could be grown. Other faces, endings or oxygen contents can give very different values."], "caution": "Some of these results are doubtful; see the notes after them.", "substrate": {"formula": "Bi2OS2", "space_group": "P4/nmm", "lattice_lengths_A": [3.951, 3.951, 13.92], "face": "(001)", "cells_in_the_ending": 1, "outer_planes_before_relaxing": "S, Bi at 0.4 Å, S at 2.9 Å", "on_the_relaxed_bare_face": "each element's outermost atom lies at a depth of 0.0 Å for S, 0.4 Å for Bi and 5.4 Å for O", "hse06_gap_eV": 0.66, "r2scan_rvv10_gap_without_spin_orbit_coupling_eV": 1.16, "spin_orbit_coupling_included": true, "bare_ionisation_energy_eV": 5.45, "bare_electron_affinity_eV": 4.79}, "film": {"formula": "Ni3Si", "space_group": "Pm-3m", "lattice_lengths_A": [3.458, 3.458, 3.458], "face": "(100)", "cells_in_the_ending": 1, "outer_planes_before_relaxing": "Ni₂, NiSi at 1.7 Å", "on_the_relaxed_bare_face": "each element's outermost atom lies at a depth of 0.0 Å for Ni and 1.5 Å for Si", "note": "The lattice lengths are the unstrained crystal's, and the bare levels the strained film's.", "bare_work_function_eV": 4.99}, "fit": "5 cells of Ni₃Si(100) on 4 of Bi₂OS₂(001), with [02-1] along [100], in 62.4 Å² and 160 atoms; the film is strained by +2.2% and +2.2% in the plane and −2.1% along its normal", "values": {"electron_barrier_eV": null, "hole_barrier_eV": null, "work_of_separation_J_per_m2": 3.21, "shortest_distance_across_A": 2.15, "interface_dipole_eV": null}, "standard_errors": {"electron_barrier_eV": null, "hole_barrier_eV": null, "interface_dipole_eV": null}, "definitions": {"electron_barrier_eV": "The substrate's conduction edge less the Fermi level.", "hole_barrier_eV": "The Fermi level less the substrate's valence edge.", "work_of_separation_J_per_m2": "The energy to part the interface into two relaxed slabs, with the film still strained.", "shortest_distance_across_A": "The shortest distance between an atom of the substrate and one of the film.", "interface_dipole_eV": "How far joining raises the film's levels against the substrate's, from where a common vacuum level puts them.", "standard_errors": "Rough allowances for tied endings, a field in a slab, charge in r²SCAN's bands or a semimetal's gap on the k-mesh. They aren't statistical, and leave out the method's own error."}, "search": ["the learned potential PET-MAD, with D3's dispersion, relaxed 32 placings of 2 pairs of endings, and has a work of separation of 3.08 J/m² for this one", "Bi₂OS₂ ends, before relaxing and in one cell of its face, in S, Bi at 0.4 Å, S at 2.9 Å", "Ni₃Si ends, before relaxing and in one cell of its face, in Ni₂, NiSi at 1.7 Å"], "other_endings": [], "bonding": "shortest distance across 2.15 Å (Ni–S, the film's atom first); contacts within 1.17 times their covalent radii and 0.7 Å of both atoms' shortest: Ni–S 25.6 per nm² at 2.15–2.24 Å, Ni–Bi 6.4 per nm² at 2.64–2.67 Å", "structure": {"cell_A": [[7.902, 0.0, 0.0], [0.0, 7.902, 0.0], [0.0, 0.0, 53.76]], "symbols": "S Bi S Bi O O Bi S Bi S S Bi S Bi O O Bi S Bi S S Bi S Bi O O Bi S Bi S S Bi S Bi O O Bi S Bi S S Bi S Bi O O Bi S Bi S S Bi S Bi O O Bi S Bi S S Bi S Bi O O Bi S Bi S S Bi S Bi O O Bi S Bi S Ni Si Ni Ni Ni Si Ni Ni Ni Si Ni Ni Ni Si Ni Ni Ni Si Ni Ni Ni Si Ni Ni Ni Si Ni Ni Ni Si Ni Ni Ni Si Ni Ni Ni Si Ni Ni Ni Si Ni Ni Ni Si Ni Ni Ni Si Ni Ni Ni Si Ni Ni Ni Si Ni Ni Ni Si Ni Ni Ni Si Ni Ni Ni Si Ni Ni Ni Si Ni Ni Ni Si Ni Ni", "substrate_atoms": 80, "positions_from_the_learned_potential_A": [[0.0, 1.98, 7.2], [1.97, 0.0, 7.55], [1.98, 0.0, 10.03], [0.0, 1.98, 11.37], [0.0, 0.0, 12.62], [1.98, 1.98, 12.62], [1.98, 0.0, 13.88], [0.0, 1.98, 15.23], [0.0, 1.98, 17.73], [1.98, 0.0, 18.09], [0.0, 1.98, 21.07], [1.98, 0.0, 21.43], [1.98, 0.0, 23.94], [0.0, 1.98, 25.29], [0.0, 0.0, 26.54], [1.98, 1.98, 26.54], [1.98, 0.0, 27.8], [0.05, 1.86, 29.28], [0.31, 7.85, 31.0], [3.08, 6.04, 33.44], [0.0, 5.93, 7.2], [1.97, 3.95, 7.55], [1.98, 3.95, 10.03], [0.0, 5.93, 11.37], [0.0, 3.95, 12.62], [1.98, 5.93, 12.62], [1.98, 3.95, 13.88], [0.0, 5.93, 15.23], [0.0, 5.93, 17.73], [1.98, 3.95, 18.09], [0.0, 5.93, 21.07], [1.98, 3.95, 21.43], [1.98, 3.95, 23.94], [0.0, 5.93, 25.29], [0.0, 3.95, 26.54], [1.98, 5.93, 26.54], [1.98, 3.95, 27.8], [0.03, 5.99, 29.19], [7.83, 4.43, 32.78], [1.51, 1.37, 33.43], [3.95, 1.98, 7.2], [5.92, 0.0, 7.55], [5.93, 0.0, 10.03], [3.95, 1.98, 11.37], [3.95, 0.0, 12.62], [5.93, 1.98, 12.62], [5.93, 0.0, 13.88], [3.95, 1.98, 15.23], [3.95, 1.98, 17.73], [5.93, 0.0, 18.09], [3.95, 1.98, 21.07], [5.93, 0.0, 21.43], [5.93, 0.0, 23.94], [3.95, 1.98, 25.29], [3.95, 0.0, 26.54], [5.93, 1.98, 26.54], [5.93, 0.0, 27.8], [3.89, 2.1, 29.48], [3.48, 0.04, 31.22], [6.23, 7.6, 33.45], [3.95, 5.93, 7.2], [5.92, 3.95, 7.55], [5.93, 3.95, 10.03], [3.95, 5.93, 11.37], [3.95, 3.95, 12.62], [5.93, 5.93, 12.62], [5.93, 3.95, 13.88], [3.95, 5.93, 15.23], [3.95, 5.93, 17.73], [5.93, 3.95, 18.09], [3.95, 5.93, 21.07], [5.93, 3.95, 21.43], [5.93, 3.95, 23.94], [3.95, 5.93, 25.29], [3.95, 3.95, 26.54], [5.93, 5.93, 26.54], [5.93, 3.95, 27.8], [3.92, 5.89, 29.57], [3.19, 3.97, 31.28], [4.69, 2.88, 33.41], [4.67, 2.88, 46.56], [5.46, 5.25, 46.43], [6.25, 3.67, 44.85], [3.88, 4.46, 44.85], [4.67, 2.88, 43.16], [5.46, 5.25, 43.14], [6.25, 3.67, 41.48], [3.88, 4.46, 41.48], [4.67, 2.88, 39.79], [5.46, 5.25, 39.79], [6.25, 3.67, 38.1], [3.88, 4.46, 38.11], [4.67, 2.87, 36.46], [5.48, 5.25, 36.41], [6.25, 3.67, 34.74], [3.89, 4.46, 34.79], [6.25, 7.62, 46.56], [7.04, 2.09, 46.43], [7.83, 0.51, 44.85], [5.46, 1.3, 44.85], [6.25, 7.62, 43.16], [7.04, 2.09, 43.14], [7.83, 0.51, 41.48], [5.46, 1.3, 41.48], [6.25, 7.62, 39.79], [7.04, 2.09, 39.79], [7.83, 0.51, 38.11], [5.46, 1.3, 38.11], [6.26, 7.63, 36.45], [7.04, 2.1, 36.4], [7.83, 0.52, 34.76], [5.46, 1.29, 34.77], [1.51, 1.3, 46.56], [2.3, 3.67, 46.43], [3.09, 2.09, 44.85], [0.72, 2.88, 44.85], [1.51, 1.3, 43.16], [2.3, 3.67, 43.14], [3.09, 2.09, 41.48], [0.72, 2.88, 41.48], [1.51, 1.3, 39.79], [2.3, 3.67, 39.79], [3.08, 2.09, 38.11], [0.71, 2.88, 38.1], [1.51, 1.29, 36.45], [2.29, 3.68, 36.41], [3.1, 2.11, 34.77], [0.72, 2.89, 34.77], [3.09, 6.04, 46.56], [3.88, 0.51, 46.43], [4.67, 6.83, 44.85], [2.3, 7.62, 44.85], [3.09, 6.04, 43.16], [3.88, 0.51, 43.14], [4.67, 6.83, 41.48], [2.3, 7.62, 41.48], [3.09, 6.04, 39.79], [3.88, 0.51, 39.79], [4.67, 6.83, 38.11], [2.3, 7.62, 38.11], [3.08, 6.05, 36.46], [3.88, 0.51, 36.42], [4.67, 6.82, 34.8], [2.29, 7.64, 34.77], [7.83, 4.46, 46.56], [0.72, 6.83, 46.43], [1.51, 5.25, 44.85], [7.04, 6.04, 44.85], [7.83, 4.46, 43.16], [0.72, 6.83, 43.14], [1.51, 5.25, 41.48], [7.04, 6.04, 41.48], [7.83, 4.46, 39.79], [0.72, 6.83, 39.79], [1.5, 5.25, 38.1], [7.04, 6.04, 38.1], [7.82, 4.47, 36.4], [0.71, 6.83, 36.4], [1.5, 5.26, 34.74], [7.04, 6.05, 34.74]], "relaxed_positions_A": [[0.0, 1.98, 7.2], [1.97, 0.0, 7.55], [1.98, 0.0, 10.03], [0.0, 1.98, 11.37], [0.0, 0.0, 12.62], [1.98, 1.98, 12.62], [1.98, 0.0, 13.88], [0.0, 1.98, 15.23], [0.0, 1.98, 17.73], [1.98, 0.0, 18.09], [0.0, 1.98, 21.07], [1.98, 0.0, 21.43], [1.98, 0.0, 23.94], [0.0, 1.98, 25.29], [0.0, 0.0, 26.54], [1.98, 1.98, 26.54], [1.98, 0.0, 27.8], [0.02, 1.86, 29.28], [0.3, 7.85, 30.99], [3.1, 6.04, 33.41], [0.0, 5.93, 7.2], [1.97, 3.95, 7.55], [1.98, 3.95, 10.03], [0.0, 5.93, 11.37], [0.0, 3.95, 12.62], [1.98, 5.93, 12.62], [1.98, 3.95, 13.88], [0.0, 5.93, 15.23], [0.0, 5.93, 17.73], [1.98, 3.95, 18.09], [0.0, 5.93, 21.07], [1.98, 3.95, 21.43], [1.98, 3.95, 23.94], [0.0, 5.93, 25.29], [0.0, 3.95, 26.54], [1.98, 5.93, 26.54], [1.98, 3.95, 27.8], [0.0, 6.0, 29.18], [7.84, 4.42, 32.74], [1.53, 1.35, 33.44], [3.95, 1.98, 7.2], [5.92, 0.0, 7.55], [5.93, 0.0, 10.03], [3.95, 1.98, 11.37], [3.95, 0.0, 12.62], [5.93, 1.98, 12.62], [5.93, 0.0, 13.88], [3.95, 1.98, 15.23], [3.95, 1.98, 17.73], [5.93, 0.0, 18.09], [3.95, 1.98, 21.07], [5.93, 0.0, 21.43], [5.93, 0.0, 23.94], [3.95, 1.98, 25.29], [3.95, 0.0, 26.54], [5.93, 1.98, 26.54], [5.93, 0.0, 27.8], [3.87, 2.09, 29.42], [3.49, 0.1, 31.23], [6.25, 7.57, 33.46], [3.95, 5.93, 7.2], [5.92, 3.95, 7.55], [5.93, 3.95, 10.03], [3.95, 5.93, 11.37], [3.95, 3.95, 12.62], [5.93, 5.93, 12.62], [5.93, 3.95, 13.88], [3.95, 5.93, 15.23], [3.95, 5.93, 17.73], [5.93, 3.95, 18.09], [3.95, 5.93, 21.07], [5.93, 3.95, 21.43], [5.93, 3.95, 23.94], [3.95, 5.93, 25.29], [3.95, 3.95, 26.54], [5.93, 5.93, 26.54], [5.93, 3.95, 27.8], [3.87, 5.94, 29.55], [3.14, 4.06, 31.38], [4.75, 2.84, 33.43], [4.69, 2.87, 46.56], [5.48, 5.23, 46.43], [6.27, 3.66, 44.86], [3.9, 4.45, 44.86], [4.69, 2.87, 43.16], [5.48, 5.24, 43.15], [6.27, 3.66, 41.48], [3.9, 4.45, 41.48], [4.69, 2.87, 39.79], [5.48, 5.24, 39.79], [6.27, 3.66, 38.09], [3.9, 4.45, 38.1], [4.68, 2.86, 36.45], [5.49, 5.23, 36.4], [6.27, 3.66, 34.75], [3.91, 4.44, 34.75], [6.27, 7.61, 46.56], [7.06, 2.07, 46.43], [7.85, 0.49, 44.86], [5.48, 1.29, 44.86], [6.27, 7.61, 43.16], [7.06, 2.08, 43.15], [7.85, 0.5, 41.48], [5.48, 1.29, 41.48], [6.27, 7.61, 39.79], [7.06, 2.08, 39.79], [7.85, 0.49, 38.09], [5.48, 1.29, 38.1], [6.27, 7.59, 36.44], [7.06, 2.09, 36.41], [7.84, 0.5, 34.75], [5.49, 1.27, 34.78], [1.53, 1.29, 46.56], [2.32, 3.65, 46.43], [3.11, 2.07, 44.86], [0.74, 2.87, 44.86], [1.53, 1.29, 43.16], [2.32, 3.66, 43.15], [3.11, 2.08, 41.48], [0.74, 2.87, 41.48], [1.53, 1.29, 39.79], [2.32, 3.66, 39.79], [3.11, 2.08, 38.11], [0.74, 2.87, 38.09], [1.53, 1.29, 36.43], [2.31, 3.67, 36.4], [3.13, 2.09, 34.74], [0.73, 2.88, 34.73], [3.11, 6.03, 46.56], [3.9, 0.49, 46.43], [4.69, 6.82, 44.86], [2.32, 7.61, 44.86], [3.11, 6.03, 43.16], [3.9, 0.49, 43.15], [4.69, 6.82, 41.48], [2.32, 7.61, 41.48], [3.11, 6.03, 39.79], [3.9, 0.5, 39.79], [4.69, 6.82, 38.1], [2.32, 7.6, 38.1], [3.1, 6.03, 36.43], [3.89, 0.49, 36.41], [4.67, 6.8, 34.76], [2.3, 7.63, 34.74], [7.85, 4.45, 46.56], [0.74, 6.82, 46.43], [1.53, 5.24, 44.86], [7.06, 6.03, 44.86], [7.85, 4.45, 43.16], [0.74, 6.82, 43.15], [1.53, 5.24, 41.48], [7.06, 6.03, 41.48], [7.85, 4.45, 39.79], [0.74, 6.82, 39.79], [1.53, 5.23, 38.1], [7.07, 6.02, 38.1], [7.87, 4.46, 36.39], [0.74, 6.81, 36.39], [1.54, 5.23, 34.7], [7.08, 6.03, 34.72]], "largest_force_eV_per_A": 0.038}, "notes_on_the_results": {"warnings": ["The Fermi level has reached r²SCAN's own conduction band, whose carriers hold it back, so the barriers are less sure. The edges are read just behind the relaxed atoms.", "The joined cell has rearranged, moving an atom of S in Bi₂OS₂ by 3.0 Å, and another search could end elsewhere.", "The crystals have begun to react or mix, and the values include that. These atoms have lost at least half of their shortest bonds to their own crystal, and are bonded to the other: 1 Bi of Bi₂OS₂ (from S to Ni) and 1 S of Bi₂OS₂ (from Bi to Ni).", "The comparison with measurements had no search of the whole zone, and took every spin–orbit shift from r²SCAN, so it doesn't test how the edges of Bi₂OS₂ are found here."], "why_null": "Values of electron_barrier_eV, hole_barrier_eV and interface_dipole_eV that aren't known to be sound are left out."}, "run_times": ["structure search with the learned potential PET-MAD and D3 (160 atoms): 418 s on 16 vCPUs (AMD EPYC).", "r²SCAN+rVV10 potentials and edges of a bulk crystal in our DFT code (10 atoms): 5 s on 16 vCPUs (AMD EPYC).", "HSE06 band edges of a bulk crystal in our DFT code (10 atoms): 9 s on 16 vCPUs (AMD EPYC).", "r²SCAN+rVV10 relaxation of a slab in our DFT code, 3 runs (80 to 160 atoms): 36 to 448 s each on 16 vCPUs (Intel Xeon).", "r²SCAN+rVV10 single point of a slab in our DFT code, 3 runs (80 to 160 atoms): 69 to 705 s each on 16 vCPUs (Intel Xeon).", "HSE06 band edges of Bi₂OS₂, at listed points and over the zone, in our DFT code (10 atoms): 23 s on 16 vCPUs (Intel Xeon).", "HSE06 band edges of Bi₂OS₂ over the zone, without and with spin–orbit coupling, each started from r²SCAN, in our DFT code (10 atoms): 63 s on 16 vCPUs (Intel Xeon)."]}